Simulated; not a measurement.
{"series": "Ordered monolayers: R–NH₂ → RNH₂*; bare Ru(0001); 3.97 molecules per nm²", "what_changes": "the tail", "about": "These values are gathered from the members' own records, and the series may have further members that aren't given here. A pair of members is compared in the methods that have both. The methods disagree on it if two put it in opposite orders, each by more than any stated margin, and it's otherwise too close to tell if one is within that margin. Signs are counted likewise. A percentage is null where the mean size is within the margin. Agreement between methods doesn't show that they're right.", "quantities": [{"quantity": "the energy of the equation, per molecule, in eV", "methods_and_checks": ["Plane-wave PAW DFT in VASP 6.6.1, at 0 K with no vibrations. rev-vdW-DF2 relaxed the structures, and r²SCAN+rVV10, optB88-vdW and BEEF-vdW are single points on those. These calculations missed our marks against measured monolayers, as their changes of work function are off by 69 to 87%, mostly too negative, and their energies are unchecked. A second, harder search of 55 random layers found a packing over 0.1 eV lower for 3 of them, by up to 0.3 eV (16%). It moved their changes of work function, which depend strongly on the packing, by about 0.14 eV (12%) on average, and by up to 1.6 eV."], "members": [{"member": "R = butyl", "rev-vdW-DF2": -1.35, "r²SCAN+rVV10": -1.48, "optB88-vdW": -1.47, "BEEF-vdW": -0.84}, {"member": "R = phenyl", "note": "Not every molecule has a bond to the face, going by distances. A ring has leant over, and binds the metal through its own carbons, so its values are unlike an upright layer's, which in BEEF-vdW is often the lower.", "rev-vdW-DF2": -1.71, "r²SCAN+rVV10": -1.89, "optB88-vdW": -1.65, "BEEF-vdW": -0.97}, {"member": "R = dodecyl", "rev-vdW-DF2": -2.07, "r²SCAN+rVV10": -2.21, "optB88-vdW": -2.46, "BEEF-vdW": -1.41}, {"member": "R = octadecyl", "rev-vdW-DF2": -2.6, "r²SCAN+rVV10": -2.73, "optB88-vdW": -3.21, "BEEF-vdW": -1.86}], "agreement": {"margin": 0.1, "all methods": {"on_each_member's_sign": {"agree": 4, "disagree": 0}, "on_each_pair's_order": {"agree": 6, "disagree": 0}}, "r²SCAN+rVV10 against rev-vdW-DF2": {"on_each_member's_sign": {"agree": 4, "disagree": 0}, "on_each_pair's_order": {"agree": 6, "disagree": 0}, "mean_difference": -0.145, "mean_absolute_difference_as_percent_of_the_mean_size": 7.5, "mean_absolute_difference_in_changes_between_members_as_percent_of_their_mean_size": 3.9}, "optB88-vdW against rev-vdW-DF2": {"on_each_member's_sign": {"agree": 4, "disagree": 0}, "on_each_pair's_order": {"agree": 6, "disagree": 0}, "mean_difference": -0.265, "mean_absolute_difference_as_percent_of_the_mean_size": 15.3, "mean_absolute_difference_in_changes_between_members_as_percent_of_their_mean_size": 55.5}, "BEEF-vdW against rev-vdW-DF2": {"on_each_member's_sign": {"agree": 4, "disagree": 0}, "on_each_pair's_order": {"agree": 6, "disagree": 0}, "mean_difference": 0.662, "mean_absolute_difference_as_percent_of_the_mean_size": 34.3, "mean_absolute_difference_in_changes_between_members_as_percent_of_their_mean_size": 18.7}}}, {"quantity": "the change of work function, in eV", "methods_and_checks": ["Plane-wave PAW DFT in VASP 6.6.1, at 0 K with no vibrations. rev-vdW-DF2 relaxed the structures, and r²SCAN+rVV10, optB88-vdW and BEEF-vdW are single points on those. These calculations missed our marks against measured monolayers, as their changes of work function are off by 69 to 87%, mostly too negative, and their energies are unchecked. A second, harder search of 55 random layers found a packing over 0.1 eV lower for 3 of them, by up to 0.3 eV (16%). It moved their changes of work function, which depend strongly on the packing, by about 0.14 eV (12%) on average, and by up to 1.6 eV."], "members": [{"member": "R = butyl", "rev-vdW-DF2": -2.71, "r²SCAN+rVV10": -2.76, "optB88-vdW": -2.68, "BEEF-vdW": -2.61}, {"member": "R = phenyl", "note": "Not every molecule has a bond to the face, going by distances. A ring has leant over, and binds the metal through its own carbons, so its values are unlike an upright layer's, which in BEEF-vdW is often the lower.", "rev-vdW-DF2": -2.84, "r²SCAN+rVV10": -2.89, "optB88-vdW": -2.81, "BEEF-vdW": -2.7}, {"member": "R = dodecyl", "rev-vdW-DF2": -2.68, "r²SCAN+rVV10": -2.73, "optB88-vdW": -2.67, "BEEF-vdW": -2.6}, {"member": "R = octadecyl", "rev-vdW-DF2": -2.77, "r²SCAN+rVV10": -2.83, "optB88-vdW": -2.76, "BEEF-vdW": -2.69}], "agreement": {"margin": 0.3, "all methods": {"on_each_member's_sign": {"agree": 4, "disagree": 0}, "on_each_pair's_order": {"agree": 0, "disagree": 0, "too_close_to_tell": 6}}, "r²SCAN+rVV10 against rev-vdW-DF2": {"on_each_member's_sign": {"agree": 4, "disagree": 0}, "on_each_pair's_order": {"agree": 0, "disagree": 0, "too_close_to_tell": 6}, "mean_difference": -0.0525, "mean_absolute_difference_as_percent_of_the_mean_size": 1.9, "mean_absolute_difference_in_changes_between_members_as_percent_of_their_mean_size": null}, "optB88-vdW against rev-vdW-DF2": {"on_each_member's_sign": {"agree": 4, "disagree": 0}, "on_each_pair's_order": {"agree": 0, "disagree": 0, "too_close_to_tell": 6}, "mean_difference": 0.02, "mean_absolute_difference_as_percent_of_the_mean_size": 0.7, "mean_absolute_difference_in_changes_between_members_as_percent_of_their_mean_size": null}, "BEEF-vdW against rev-vdW-DF2": {"on_each_member's_sign": {"agree": 4, "disagree": 0}, "on_each_pair's_order": {"agree": 0, "disagree": 0, "too_close_to_tell": 6}, "mean_difference": 0.1, "mean_absolute_difference_as_percent_of_the_mean_size": 3.6, "mean_absolute_difference_in_changes_between_members_as_percent_of_their_mean_size": null}}}]}